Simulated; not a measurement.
{"material": "amorphous Si₄₂Al₂₉Ta₂₉ oxynitride with 29% N", "family": "silicate, aluminate and oxynitride glasses", "design": {"Al": 29, "Mg": 0, "Sr": 0, "La": 0, "Y": 0, "Sc": 0, "Ta": 29, "Ti": 0, "nitrogen": 29}, "nominal_atomic_percent": {"Si": 15.29, "Al": 10.56, "Ta": 10.56, "O": 45.15, "N": 18.44}, "method": "One small cell of this glass, which a learned potential quenched from the melt. r²SCAN in the DFT code relaxed the atoms without spin, in a cell whose volume the potential had set, and HSE06 was run on the result. A gap lies between a cell's highest filled and lowest empty levels at Γ, so tail and defect states count. The formation energy is from the elements' crystals and O₂ and N₂ molecules, with no correction. The quench is many orders of magnitude faster than any real melt's, and the glass has no hydrogen or pores, so a deposited film may be denser or lighter. This composition may crystallise, unmix or lose nitrogen when it is really melted.", "check_against_measurements": "None of these values has been checked against measurements.", "atoms_in_the_cell": {"Al": 8, "N": 15, "O": 36, "Si": 12, "Ta": 9}, "shows_crystalline_order": false, "formation_energy_ev_per_atom": -2.344, "r2scan_gap_ev": 2.642, "hse06_gap_ev": 3.579, "relaxation": {"converged": true, "steps": 9, "energy_change_ev": -0.264, "largest_force_left_ev_per_angstrom": 0.041}, "structure_from_the_learned_potential": {"cubic_cell_side_angstrom": 10.256, "positions_angstrom": {"Al": [[8.204, 1.51, 5.401], [5.551, 6.198, 6.902], [7.198, 9.139, 7.616], [2.48, 10.043, 0.659], [7.461, 9.474, 0.005], [2.811, 7.167, 8.03], [7.771, 4.271, 5.594], [5.999, 2.2, 7.673]], "N": [[2.04, 3.628, 6.246], [4.298, 6.765, 4.108], [7.167, 4.949, 0.486], [6.073, 8.825, 9.263], [1.716, 5.377, 4.221], [6.284, 5.321, 5.502], [9.59, 5.015, 6.189], [1.897, 2.608, 0.853], [3.804, 0.655, 9.744], [1.521, 7.848, 3.868], [0.206, 2.666, 8.111], [3.803, 5.754, 7.31], [7.859, 7.742, 0.695], [1.912, 0.275, 2.391], [9.028, 6.436, 3.11]], "O": [[0.3, 10.075, 4.661], [6.789, 2.613, 9.173], [7.455, 2.682, 1.615], [3.316, 8.589, 1.029], [2.356, 6.772, 9.66], [8.232, 10.073, 6.174], [2.38, 3.926, 8.968], [3.633, 8.735, 8.007], [9.513, 2.072, 10.23], [8.31, 10.206, 8.885], [7.752, 1.149, 3.793], [8.284, 3.863, 3.954], [1.03, 10.217, 9.89], [9.896, 1.77, 2.46], [4.796, 6.499, 0.401], [9.603, 7.867, 5.666], [0.292, 9.99, 7.27], [4.349, 3.003, 7.87], [1.851, 2.735, 3.62], [6.596, 5.91, 8.256], [1.192, 7.094, 7.303], [6.855, 8.522, 3.59], [7.846, 0.066, 1.482], [2.757, 6.193, 1.956], [10.031, 5.297, 9.086], [4.394, 9.834, 4.655], [7.133, 2.646, 6.324], [5.682, 0.424, 7.638], [6.041, 8.02, 6.498], [4.072, 4.085, 4.283], [9.745, 4.339, 1.306], [4.977, 3.192, 0.649], [8.447, 7.77, 7.981], [9.729, 2.345, 5.635], [6.202, 5.132, 2.858], [9.977, 9.049, 2.41]], "Si": [[5.251, 5.249, 4.167], [8.308, 1.416, 2.325], [0.308, 3.371, 6.549], [2.467, 3.88, 4.57], [6.601, 3.349, 0.319], [3.27, 7.037, 0.671], [2.673, 6.649, 3.512], [4.702, 9.748, 8.697], [3.168, 4.195, 7.481], [1.281, 1.862, 2.371], [1.043, 9.413, 3.333], [9.797, 9.486, 5.953]], "Ta": [[6.513, 6.642, 9.954], [5.334, 8.372, 4.717], [10.055, 0.82, 8.829], [8.132, 4.767, 2.326], [8.349, 8.182, 2.453], [0.377, 3.604, 9.979], [0.106, 6.436, 4.535], [9.748, 6.464, 7.66], [3.488, 2.545, 9.966]]}}, "structure_relaxed_by_dft": {"cubic_cell_side_angstrom": 10.256, "positions_angstrom": {"Al": [[8.208, 1.514, 5.391], [5.539, 6.206, 6.923], [7.176, 9.118, 7.609], [2.511, 10.081, 0.678], [7.457, 9.483, 10.245], [2.791, 7.169, 8.021], [7.77, 4.272, 5.61], [5.984, 2.197, 7.664]], "N": [[2.051, 3.628, 6.251], [4.292, 6.766, 4.133], [7.145, 4.908, 0.497], [6.064, 8.83, 9.264], [1.717, 5.378, 4.204], [6.283, 5.314, 5.539], [9.576, 4.969, 6.221], [1.875, 2.611, 0.864], [3.83, 0.691, 9.726], [1.519, 7.842, 3.842], [0.243, 2.644, 8.136], [3.794, 5.764, 7.313], [7.85, 7.746, 0.699], [1.93, 0.289, 2.406], [9.034, 6.462, 3.147]], "O": [[0.313, 10.081, 4.657], [6.778, 2.573, 9.179], [7.456, 2.681, 1.629], [3.323, 8.605, 1.008], [2.294, 6.792, 9.648], [8.234, 10.077, 6.153], [2.382, 3.959, 8.979], [3.621, 8.734, 8.035], [9.516, 2.086, 0.0], [8.322, 10.217, 8.879], [7.757, 1.135, 3.787], [8.279, 3.872, 3.95], [1.055, 10.236, 9.903], [9.908, 1.769, 2.482], [4.751, 6.511, 0.3], [9.615, 7.889, 5.629], [0.296, 9.979, 7.273], [4.354, 3.027, 7.914], [1.854, 2.748, 3.629], [6.574, 5.915, 8.284], [1.169, 7.039, 7.26], [6.867, 8.516, 3.544], [7.89, 0.072, 1.467], [2.771, 6.211, 1.934], [9.985, 5.275, 9.072], [4.371, 9.737, 4.611], [7.144, 2.64, 6.33], [5.653, 0.43, 7.605], [6.017, 8.028, 6.51], [4.084, 4.085, 4.304], [9.732, 4.357, 1.314], [4.966, 3.204, 0.66], [8.439, 7.757, 7.923], [9.745, 2.324, 5.634], [6.225, 5.195, 2.887], [10.013, 9.034, 2.375]], "Si": [[5.259, 5.259, 4.197], [8.323, 1.42, 2.323], [0.329, 3.329, 6.571], [2.477, 3.89, 4.578], [6.595, 3.313, 0.325], [3.238, 7.058, 0.635], [2.685, 6.636, 3.493], [4.698, 9.752, 8.69], [3.171, 4.206, 7.5], [1.294, 1.867, 2.384], [1.046, 9.429, 3.33], [9.799, 9.496, 5.949]], "Ta": [[6.504, 6.583, 9.989], [5.365, 8.334, 4.696], [10.082, 0.802, 8.824], [8.119, 4.803, 2.351], [8.354, 8.211, 2.425], [0.36, 3.587, 10.024], [0.144, 6.473, 4.539], [9.736, 6.423, 7.658], [3.488, 2.564, 9.963]]}}, "run_times": ["a learned potential's quench at 7 K/ps in LAMMPS, 4 melts to a run, 4 runs (398 to 401 atoms): 2,857 to 3,459 s each on 4 vCPUs (AMD EPYC, Intel Xeon).", "a learned potential's quench of 6 small cells in LAMMPS (77 atoms): 323 s on 4 vCPUs (AMD EPYC).", "r²SCAN relaxation, 6 runs (77 to 82 atoms): 41 to 107 s each on 16 vCPUs (AMD EPYC, Intel Xeon).", "r²SCAN single point, 6 runs (77 to 82 atoms): 6 to 21 s each on 16 vCPUs (AMD EPYC, Intel Xeon).", "HSE06 single point, 6 runs (77 to 82 atoms): 13 to 45 s each on 16 vCPUs (AMD EPYC, Intel Xeon)."]}